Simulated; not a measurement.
{"formula": "Fr2RaI4", "space_group": "C2/m", "property": "Bader charges", "method": {"name": "r²SCAN+rVV10, with Bader's analysis of the density", "program": "our DFT code", "known_error": "In our tests on over 100 crystals, our DFT code's and VASP's mean charges of an element differed by 0.01 e in the median, and by about 0.3 e at most, in perchlorates, where our DFT code's match a calculation with all the electrons."}, "notes": ["A Bader charge is not an oxidation state: in a salt it's usually smaller, and in an alloy it also counts how the atoms share the space.", "Our own script averages the atoms' charges, and gives any maximum of the density on a bond between two like atoms of a non-metal or metalloid to those atoms.", "The values leave out spin–orbit coupling.", "The remaining notes are on the crystal's structure and ground state.", "Nearly all the compounds of Fr and Ra from which the hull is built are copies of like elements' compounds, so a missing competing phase is likelier than usual.", "The gap of a halide in r²SCAN+rVV10 is typically 25 to 35% too narrow, by our tests.", "With spin–orbit coupling a gap in r²SCAN+rVV10 is usually too narrow, so it needn't be nearer the real one than the gap without."], "values": {"mean_charges_e": {"Fr": 0.83, "Ra": 1.54, "I": -0.8}, "mean_basin_volumes_Å3": {"Fr": 46.5, "Ra": 34.2, "I": 59.6}}, "structure": {"cell": {"a": 14.55, "b": 5.317, "c": 10.557, "beta": 114.28}, "sites": [["Fr", "4i", 0.3489, 0, 0.3342], ["Ra", "2a", 0, 0, 0], ["I", "4i", 0.0722, 0, 0.3593], ["I", "4i", 0.3279, 0, 0.9298]], "relaxed_in": "r²SCAN+rVV10", "starting_structure": "a guess, made by putting other elements into another crystal's structure, with its cell estimated from like compounds, by learned potentials and a fit to DFT's volumes"}, "ground_state": {"method": "r²SCAN+rVV10", "program": "our DFT code", "energy_above_hull_meV_per_atom": 55, "magnetic_order": "none"}, "run_times": {"this_property": ["Our DFT code, r²SCAN+rVV10 single point with Bader charges (7 atoms, 108 k-points): 58 s on 4 vCPUs (Intel Xeon)."]}}